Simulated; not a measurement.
{"formula": "LaPt4Zn", "space_group": "P-6m2", "property": "Bader charges", "method": {"name": "r²SCAN, with Bader's analysis of the density", "program": "our DFT code", "known_error": "In our tests on over 100 crystals, our DFT code's and VASP's mean charges of an element differed by 0.01 e in the median, and by about 0.3 e at most, in perchlorates, where our DFT code's match a calculation with all the electrons."}, "notes": ["Sites are numbered by element in the order of the structure's list, and are given only where an element's atoms differ by 0.05 e or more.", "A Bader charge is not an oxidation state: in a salt it's usually smaller, and in an alloy it also counts how the atoms share the space.", "Our own script averages the atoms' charges, and gives any maximum of the density on a bond between two like atoms of a non-metal or metalloid to those atoms.", "Electrons between the atoms, as in an electride, count as an atom's unless the density has a maximum there.", "The values leave out spin–orbit coupling."], "structure": {"cell": {"a": 5.464, "c": 4.284}, "sites": [["La", "1a", 0, 0, 0], ["Pt", "1c", "1/3", "2/3", 0], ["Pt", "3k", 0.5018, 0.4982, 0.5], ["Zn", "1e", "2/3", "1/3", 0]], "relaxed_in": "r²SCAN", "starting_structure": "a guess, made by putting other elements into another crystal's structure, and relaxing or resizing it with learned potentials"}, "values": {"mean_charges_e": {"La": 1.76, "Pt": -0.55, "Zn": 0.45}, "charges_of_unlike_sites_e": {"Pt1": -0.51, "Pt2": -0.57}, "mean_basin_volumes_Å3": {"La": 20.7, "Pt": 19.5, "Zn": 12.0}}, "ground_state": {"method": "r²SCAN", "program": "our DFT code", "energy_above_hull_meV_per_atom": 51, "magnetic_order": "none"}, "notes_on_the_results": {"notes": ["The remaining notes are on the crystal's structure and ground state.", "The crystal lies 51 meV per atom above another structure of this formula, one built by analogy with a form of LaNi₄Al, in space group Cmmm."]}, "run_times": {"this_property": ["Our DFT code, r²SCAN single point with Bader charges (6 atoms, 972 k-points): 37 s on 4 vCPUs (Intel Xeon)."]}}